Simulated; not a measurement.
{"formula": "BaRhAl", "space_group": "Pnma", "property": "orbital make-up of the electronic states", "method": {"name": "r²SCAN, with Löwdin's projections of the states", "program": "our DFT code", "known_error": "In our tests on 61 crystals, our DFT code and VASP agreed within 0.05 eV on a centre and 1 point on a share nine times in ten, but another choice of orbitals often changes a share by 10 to 60% of itself, and typically moves a centre by 0.1 eV, or by 0.3 for an early metal's d and 0.7 for a metal's p."}, "notes": ["Our DFT code projects the states on free atoms' orbitals, made orthogonal by Löwdin's method, and our own script averages over energy, so counts and shares are approximate.", "A shell's centre is the mean energy of the middle 80% of its filled states, over all its element's atoms, and its marks are the means around their 10% and 90% points. Its count includes its share of the bonds, so a formally empty shell has one too.", "Energies are from the Fermi level, and states are counted down to −12 eV, or −17 for Ba 5p and Al 3p. A shell may have gaps between its marks, so its centre is a mean and needn't be a level. Weight in a distant band can pull a mark far out, and the centre too.", "Densities of states are of both spins, and are converged to about 5%, except beside narrow peaks and in dips. Those at the Fermi level are averaged over about 0.1 eV, so beside a steep edge they take in its tail.", "The rest of the states lies in shells that aren't named, such as most elements' outer s, or in no orbital, as between the atoms. Most metals' empty p shells aren't projected on, so their neighbours' counts and shares take in part of that weight.", "The empty d shell of Ba is projected on for the shares, and not for the counts.", "The d shell of Ba is wide enough to take in part of the neighbours' states, so its weight at the Fermi level can be too high.", "These states are calculated without spin–orbit coupling, which would split Ba 5p."], "caution": "The crystal's structure or ground state is in some doubt; see the notes after the results.", "values": {"filled_shells": {"Ba 5p": {"electrons_per_atom": 5.9, "centre_eV": -13.7, "lower_mark_eV": -14.0, "upper_mark_eV": -13.3}, "Rh 4d": {"electrons_per_atom": 8.8, "centre_eV": -2.22, "lower_mark_eV": -3.5, "upper_mark_eV": -1.5}, "Al 3p": {"electrons_per_atom": 2.1, "centre_eV": -2.86, "lower_mark_eV": -6.9, "upper_mark_eV": -0.5}}, "states_at_the_fermi_level_per_eV_per_atom": 0.62, "mean_states_per_eV_per_atom_in_ranges_from_the_fermi_level": {"−1.5 to 0 eV": 0.44, "−0.3 to 0 eV": 0.5, "0 to 0.3 eV": 0.61, "0 to 1.5 eV": 0.66}, "shares_at_the_fermi_level_percent": {"Ba 5d": 34, "Al 3p": 27, "Rh 4d": 20, "the rest": 19}, "states_at_the_fermi_level_per_eV_per_atom_of_its_element": {"Ba 5d": 0.64, "Rh 4d": 0.37, "Al 3p": 0.5}}, "structure": {"cell": {"a": 7.636, "b": 4.174, "c": 9.713}, "sites": [["Ba", "4c", 0.0322, 0.25, 0.1824], ["Rh", "4c", 0.3007, 0.25, 0.9168], ["Al", "4c", 0.1151, 0.25, 0.5322]], "relaxed_in": "r²SCAN", "starting_structure": "a guess, made by putting other elements into a known structure and scaling its cell"}, "ground_state": {"method": "r²SCAN", "program": "our DFT code", "energy_above_hull_meV_per_atom": 267, "magnetic_order": "none"}, "notes_on_the_results": {"notes": ["Within 1.5 eV of the Fermi level the density of states, per eV and atom and averaged over about 0.1 eV, is highest (0.81) at +1.10 eV. Within 1.5 eV of the Fermi level it is lowest (0.092) at the lower end of that range.", "The remaining notes are on the crystal's structure and ground state.", "The crystal's relaxation moved far from the starting structure."]}, "run_times": {"this_property": ["Our DFT code, r²SCAN single point with density of states, 2 runs (12 atoms, 180 k-points, 1,008-point k-mesh for the density of states): 32 s each on 16 vCPUs (AMD EPYC).", "Of these, the runs added for the analysis of the shells (methods run: r²SCAN) used 8.5 vCPU-minutes.", "Of these, the runs added for the analysis of the Fermi level (methods run: r²SCAN) used 8.5 vCPU-minutes.", "A calculation may also rest on runs that weren't added for it."]}}